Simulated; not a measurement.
{"title": "Diffusion of Mo through Nb₄N₃, as an interstitial", "series": ["Guests in Nb₄N₃, between the sites", "Mo in conducting nitrides, between the sites"], "method": "Plane-wave PAW DFT in our DFT code, in a neutral periodic cell of the ideal crystal, of fixed size, at 0 K, with no zero-point energy or spin–orbit coupling. The learned potential PET-OMat-S 1.0 proposed starting structures, and gives none of the values. r²SCAN relaxed them with quicker settings: a 2×2×2 k-mesh, a smearing of 0.2 eV, coarser grids, larger cores for a host's late metals, and plane waves that fade out around 390 eV. r²SCAN's energies are single points at those structures, on a 6×6×6 mesh (interpolated from a coarser one) with that cutoff at 510 eV and a search for lower electronic and magnetic states, and are extrapolated from a smearing of 0.1 eV to none. PBEsol, RPBE and optB86b-vdW gave single points on the coarse mesh, with spin only where r²SCAN has moments and with those structures stretched to each one's own lattice, and take r²SCAN's correction for the mesh. HSE06 did likewise at r²SCAN's lattice, for r²SCAN's lowest form and highest saddle alone, though a hybrid on so coarse a mesh is unreliable in a conductor.", "search": "The potential found 25 forms and tried 126 paths between them. r²SCAN then made 29 relaxations, screened the saddles that could matter by single points, and made 23 climbing-image elastic bands, from bent starts. No saddle's vibrations were calculated. The search lets the guest push out a host atom that stays near, but adds no other defect to the ideal crystal. This is diffusion through the perfect lattice, while in a real film grain boundaries are often much faster.", "definitions": "The migration barrier is the highest saddle of the lowest path found on which the guest can travel without end, over the defect's lowest form. The highest saddle over the guest's own element is the solution energy plus the barrier. The guest comes from body-centred cubic Mo. A relaxation volume is by how much the defect would swell the crystal at a fixed shape (which the bulk modulus also assumes), and directions are on the conventional cell's three axes.", "known_errors": "Interstitials' barriers in compounds haven't been checked against measurements. In tests, a final mesh 1.6 times as dense moved 9 barriers by 0.01 eV on average (0.4% of their size, and 0.03 eV at most), and 21 vacancies' formation energies by 0.03 eV on average (1.4% of their size, and 0.13 eV at most). Cells of twice the size moved 14 barriers by 0.09 eV on average (3.0% of their size, and 0.39 eV at most), and 12 vacancies' formation energies by 0.07 eV on average (2.3% of their size, and 0.29 eV at most). VASP in our DFT code's place moved 7 barriers by 0.01 eV on average (0.3% of their size, and 0.02 eV at most), and 4 vacancies' formation energies by 0.01 eV on average (0.3% of their size, and 0.02 eV at most). The search can miss a lower path or form. Of 53 routes that a test searched again, twice as hard and with other potentials, 4 ended with a saddle or a resting form over 0.1 eV lower, and 2 with one that much higher, by up to 23% of the barrier. ", "doubts": ["Some of these results are doubtful; see the notes after them."], "host": {"name": "Nb₄N₃", "structure": "Nb₄N₃ type, which is rock salt with ordered vacancies on a quarter of the nitrogen sites", "space_group": "I4/mmm (139)", "r²SCAN lattice constants, Å": [4.396, 4.396, 8.615], "r²SCAN bulk modulus, GPa": 299, "supercell": "112 sites, at least 12.31 Å from their images", "formation energy, eV per atom": {"r²SCAN": -1.13, "PBEsol": -1.17, "RPBE": -0.84, "optB86b-vdW": -1.16}, "r²SCAN mean Bader charges, e": {"Nb": 1.36, "N": -1.82}, "r²SCAN chemical potentials, in eV from the pure elements'": {"Nb-rich (where N vacancies cost nothing)": {"Nb": -0.1, "N": -2.51}, "N-rich (where Nb vacancies cost nothing)": {"Nb": -1.73, "N": -0.34}}}, "values": {"migration barrier, eV": {"r²SCAN": 2.62, "PBEsol": 2.93, "RPBE": 2.54, "optB86b-vdW": 2.78, "HSE06": 2.5}, "solution energy, eV": {"r²SCAN": 7.24, "PBEsol": 7.06, "RPBE": 6.85, "optB86b-vdW": 6.94}, "highest saddle over the guest's own element, eV": {"r²SCAN": 9.86, "PBEsol": 9.99, "RPBE": 9.39, "optB86b-vdW": 9.72}, "directions": "That barrier is for travel in all three dimensions.", "agreement": "r²SCAN, PBEsol, RPBE and optB86b-vdW put the migration barrier from 2.54 to 2.93 eV, a spread of 15% of r²SCAN's value."}, "rates": {"about": "Each is log₁₀ of a rate in s⁻¹, as ν exp(−E/kT) with that functional's energy. ν is 8.3 THz, the frequency in a sine-shaped well of the limiting hop's r²SCAN height, length and mass. That leaves out the entropy and the number of equivalent hops, which can add two or more decades, and an error of 0.1 eV is 0.75 decades at 400 °C.", "one interstitial's passages over the highest saddle": {"100 °C": {"r²SCAN": -22.5, "PBEsol": -26.7, "RPBE": -21.4, "optB86b-vdW": -24.7}, "400 °C": {"r²SCAN": -6.7, "PBEsol": -9.0, "RPBE": -6.1, "optB86b-vdW": -7.9}, "800 °C": {"r²SCAN": 0.6, "PBEsol": -0.8, "RPBE": 1.0, "optB86b-vdW": -0.2}}}, "the lowest form, in r²SCAN": {"form": "The guest lies off the sites, 1.76 Å from the nearest.", "guest's nearest atoms' distances, Å": {"N": [2.28, 2.28, 2.3], "Nb": [2.34, 2.34, 2.36, 2.71, 2.82, 2.82, 2.89]}, "guest's Bader charge, e": -0.05, "guest's Bader volume, Å³": 14.3, "guest's moment, μB": 0.0, "relaxation volume, Å³": 18.5, "atoms around the guest (x y z from it, Å)": "N -1.55 -0.58 1.57; N 0.58 1.55 1.57; N -1.59 1.59 -0.51; Nb 0.76 2.09 -0.71; Nb -2.09 -0.76 -0.71; Nb 0.87 -0.87 2.01; Nb 0.52 -0.52 -2.61; Nb 0.52 -2.72 -0.50; Nb 2.72 -0.52 -0.50; Nb -1.62 1.62 1.75; N 0.61 1.73 -2.76; N -1.73 -0.60 -2.76; N -1.70 -2.83 -0.51; N 2.83 1.70 -0.51; N 2.89 -0.56 1.67; N 0.57 -2.89 1.67"}, "the highest saddle, in r²SCAN": {"on a hop in which": "an atom of N moves 1.33 Å and the guest moves 1.05 Å", "guest's nearest atoms' distances, Å": {"N": [1.9, 2.19, 2.2], "Nb": [2.23, 2.4, 2.4]}, "guest's Bader charge, e": 0.33, "guest's Bader volume, Å³": 13.4, "guest's moment, μB": 0.0, "relaxation volume, Å³": 24.7, "atoms around the guest (x y z from it, Å)": "N -1.01 -1.02 -1.24; N -0.38 1.75 1.27; N 1.75 -0.38 1.27; Nb -0.61 -0.62 2.05; Nb -0.42 2.09 -1.09; Nb 2.09 -0.43 -1.09; Nb 1.84 1.83 1.13; Nb -2.81 -0.33 -0.88; Nb -0.33 -2.82 -0.88; N -2.69 -0.46 1.31; N -0.46 -2.70 1.31; Nb -2.56 1.73 1.10; Nb 1.74 -2.56 1.10; Nb -0.49 -0.50 -3.21"}, "path": {"about": "Energies here are r²SCAN's with the quicker settings, over form A, which is the lowest with the final ones. These hops can be repeated without end, and each round advances the guest by 8.61 Å along [0 0 1] on average.", "forms": {"A": {"energy, eV": 0.0, "form": "The guest lies off the sites, 1.76 Å from the nearest."}, "B": {"energy, eV": 0.79, "form": "The guest lies off the sites, 0.98 Å from the nearest. Empty or shared site: Nb (1.0 Å from the guest). An atom of Nb (2.3 Å from the guest) lies off the sites, 2.15 Å from an atom of N."}, "C": {"energy, eV": 2.36, "form": "The guest lies off the sites, 0.81 Å from the nearest. Empty or shared sites: N (0.8 Å from the guest), Nb (1.6 Å from the guest). An atom of N (2.0 Å from the guest) lies off the sites, 1.95 Å from an atom of Nb. An atom of Nb (2.3 Å from the guest) lies off the sites, 2.23 Å from an atom of N."}, "D": {"energy, eV": 0.71, "form": "The guest lies off the sites, 0.95 Å from the nearest. Empty or shared site: N (1.0 Å from the guest). An atom of N (3.5 Å from the guest) lies off the sites, 2.13 Å from an atom of Nb."}}, "hops": [{"from": "A", "to": "B", "in which": "the guest moves 2.12 Å and an atom of Nb moves 1.59 Å", "top, eV": 2.43}, {"from": "B", "to": "C", "in which": "an atom of N moves 1.33 Å and the guest moves 1.05 Å", "top, eV": 2.67}, {"from": "C", "to": "D", "in which": "an atom of N moves 1.97 Å", "top, eV": 2.44}, {"from": "D", "to": "D", "in which": "the guest moves 1.08 Å", "top, eV": 1.53}, {"from": "D", "to": "C", "in which": "an atom of N moves 1.97 Å", "top, eV": 2.44}, {"from": "C", "to": "B", "in which": "an atom of N moves 1.33 Å and the guest moves 1.05 Å", "top, eV": 2.67}, {"from": "B", "to": "A", "in which": "the guest moves 2.12 Å and an atom of Nb moves 1.59 Å", "top, eV": 2.43}, {"from": "A", "to": "A", "in which": "the guest moves 1.02 Å", "top, eV": 0.7}]}, "notes_on_the_results": {"doubts": ["The search stopped with hops still untried that might give a lower path."]}, "run_times": ["r²SCAN relaxation of the perfect supercell, in our DFT code (112 atoms): 61 s on 16 vCPUs (AMD EPYC).", "r²SCAN single points at the full cutoff, on the fine mesh with a search for lower electronic states, and on the coarse mesh, in our DFT code, 6 runs (112 to 113 atoms): 877 to 3,048 s each on 16 vCPUs (AMD EPYC, AMD EPYC 9755, Intel Xeon).", "single points in PBEsol, RPBE, optB86b-vdW, in our DFT code, 2 runs (112 to 113 atoms): 143 to 1,036 s each on 8 vCPUs (AMD EPYC, AMD EPYC 9755).", "relaxations of a reference crystal or molecule in each functional, in our DFT code, 8 runs (1 to 7 atoms): 6 to 106 s each on 8 vCPUs (AMD EPYC).", "a search for forms and paths with the learned potential PET-OMat-S 1.0, which only proposes structures, 2 runs (113 atoms): 1,101 to 1,607 s each on 8 vCPUs (AMD EPYC, Intel Xeon).", "a stretch of the search for the lowest path, which is many r²SCAN relaxations and elastic bands, in our DFT code, 7 runs (113 atoms): 3 to 4,070 s each on 16 vCPUs (AMD EPYC, AMD EPYC 9755, Intel Xeon).", "single points in HSE06, in our DFT code (113 atoms): 52 s on one H100."]}